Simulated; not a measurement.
{"series": "Ions by the loss of Et from GeEtₙCl, in the gas", "what_changes": "the number of Et ligands, n", "about": "These values are gathered from the members' own records, and the series may have further members that aren't given here. A pair of members is compared in the methods that have both. The methods disagree on it if two put it in opposite orders, each by more than any stated margin, and it's otherwise too close to tell if one is within that margin. Signs are counted likewise. A percentage is null where the mean size is within the margin. Agreement between methods doesn't show that they're right.", "quantities": [{"quantity": "the threshold at 0 K of dissociative attachment, with the electron on what is lost, in eV", "methods_and_checks": ["A threshold is the least energy that an electron has to bring for the parts at rest, with no barrier or resonance calculated, and a negative one means that the step gives out energy. Single points in PySCF, in a triple-zeta basis with diffuse functions (quadruple zeta for CCSD(T)), on ωB97X-D3(BJ) structures, with a shared spin–orbit shift and, unless the value is vertical, zero-point energy. A member may never have been made. Each ion has the lowest form that any start reached. Other isomers weren't searched for, and may lie lower. Thresholds of attachment aren't checked against measurements."], "members": [{"member": "e⁻ + GeEtCl → GeCl + C2H5⁻", "ωB97M-V": 2.78, "PBE0-D3(BJ)": 2.86, "r²SCAN-D4": 2.77, "B2GP-PLYP-D3(BJ)": 2.87, "CCSD(T)": 2.8}, {"member": "e⁻ + GeEt3Cl → GeEt2Cl + C2H5⁻", "ωB97M-V": 3.49, "PBE0-D3(BJ)": 3.51, "r²SCAN-D4": 3.37, "B2GP-PLYP-D3(BJ)": 3.57}], "agreement": {"margin": 0.05, "all methods": {"on_each_member's_sign": {"agree": 2, "disagree": 0}, "on_each_pair's_order": {"agree": 1, "disagree": 0}}, "PBE0-D3(BJ) against ωB97M-V": {"on_each_member's_sign": {"agree": 2, "disagree": 0}, "on_each_pair's_order": {"agree": 1, "disagree": 0}, "mean_difference": 0.05, "mean_absolute_difference_as_percent_of_the_mean_size": 1.6, "mean_absolute_difference_in_changes_between_members_as_percent_of_their_mean_size": 8.5}, "r²SCAN-D4 against ωB97M-V": {"on_each_member's_sign": {"agree": 2, "disagree": 0}, "on_each_pair's_order": {"agree": 1, "disagree": 0}, "mean_difference": -0.065, "mean_absolute_difference_as_percent_of_the_mean_size": 2.1, "mean_absolute_difference_in_changes_between_members_as_percent_of_their_mean_size": 15.5}, "B2GP-PLYP-D3(BJ) against ωB97M-V": {"on_each_member's_sign": {"agree": 2, "disagree": 0}, "on_each_pair's_order": {"agree": 1, "disagree": 0}, "mean_difference": 0.085, "mean_absolute_difference_as_percent_of_the_mean_size": 2.7, "mean_absolute_difference_in_changes_between_members_as_percent_of_their_mean_size": 1.4}}}]}